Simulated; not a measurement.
{"formula": "Fr2ReI6", "space_group": "Fm-3m", "property": "altermagnetism and spin splitting", "method": {"name": "r²SCAN+rVV10", "program": "dft", "known_error": "Its classing of a given order agreed with a second analysis for all 137 antiferromagnets in our tests, so it is as sure as the calculated order and structure."}, "notes": ["The values leave out spin–orbit coupling.", "The remaining notes are on the crystal's structure and ground state.", "Nearly all the compounds of Fr from which the hull is built are copies of like elements' compounds, so a missing competing phase is likelier than usual.", "Without a U, the gap in r²SCAN+rVV10 of a compound with moments on an open d shell can be several times too narrow.", "With spin–orbit coupling a gap in r²SCAN+rVV10 is usually too narrow, so it needn't be nearer the real one than the gap without.", "The magnetic orders were compared without spin–orbit coupling, which is strong on Re, and can change which is lowest.", "r²SCAN+rVV10 can choose the wrong magnetic order, or give one to a crystal that really has none."], "caution": "The crystal's structure or ground state is in some doubt; see the notes after the results.", "values": {"is_altermagnet": false, "largest_spin_moment_within_a_sphere_μB": 2.13}, "structure": {"cell": {"a": 11.486}, "sites": [["Fr", "8c", 0.25, 0.25, 0.25], ["Re", "4a", 0, 0, 0], ["I", "24e", 0.2385, 0, 0]], "relaxed_in": "r²SCAN+rVV10", "starting_structure": "a guess, made by putting other elements into another crystal's structure, with its cell estimated from like compounds, by learned potentials and a fit to DFT's volumes"}, "ground_state": {"method": "r²SCAN+rVV10", "program": "dft", "energy_above_hull_meV_per_atom": 0, "magnetic_order": "antiferromagnetic"}, "notes_on_the_results": {"notes": ["In the calculated order, spins are opposed in 2/3 of the Re–Re pairs at 8.12 Å and in none at 11.49 Å. The real crystal's pattern can be another.", "It isn't an altermagnet, since a translation takes one spin's atoms to the other's, which makes the two spins' bands the same at every k-point. None of the orders that were searched is one.", "The remaining notes are on the crystal's structure and ground state.", "The ground state's band edges weren't searched for again with spin–orbit coupling, so its gap with that may be too wide."]}}